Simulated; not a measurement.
{"formula": "Tl2EuP4O12", "space_group": "I-4", "property": "orbital make-up of the electronic states", "method": {"name": "r²SCAN, with Löwdin's projections of the states", "program": "our DFT code", "known_error": "In our tests on 61 crystals, our DFT code and VASP agreed within 0.05 eV on a centre and 1 point on a share nine times in ten, but another choice of orbitals often changes a share by 10 to 60% of itself, and typically moves a centre by 0.1 eV, or by 0.3 for an early metal's d and 0.7 for a metal's p."}, "notes": ["Our DFT code projects the states on free atoms' orbitals, made orthogonal by Löwdin's method, and our own script averages over energy, so counts and shares are approximate.", "A shell's centre is the mean energy of the middle 80% of its filled states, over all its element's atoms, and its marks are the means around their 10% and 90% points. Its count includes its share of the bonds, so a formally empty shell has one too.", "Energies are from the valence-band top, and states are counted down to −12 eV, or −17 for Tl 6s. A shell may have gaps between its marks, so its centre is a mean and needn't be a level. Weight in a distant band can pull a mark far out, and the centre too.", "The shares of the highest filled and the lowest empty state are means over any states that are degenerate with them. Those within 0.3 eV can differ, since a flatter band nearby can outweigh that state.", "The rest of the states lies in shells that aren't named, such as most elements' outer s, or in no orbital, as between the atoms. Most metals' empty p shells aren't projected on, so their neighbours' counts and shares take in part of that weight.", "The d shell of Eu is wide enough to take in part of the neighbours' states, so its weight in the filled states can be too high.", "These states are calculated without spin–orbit coupling, which would split Eu 4f and Tl 6p, and could mix or swap the make-up of the band edges.", "The remaining notes are on the crystal's structure and ground state.", "r²SCAN can make the volume of a compound of divalent Eu 5% too small.", "r²SCAN puts europium's filled 4f states too high, so the real gap may be much wider than r²SCAN's.", "The ground state's two gaps alone don't show whether spin–orbit coupling has inverted the bands.", "With spin–orbit coupling a gap in r²SCAN is usually too narrow, unless the bands are inverted, so it needn't be nearer the real one than the gap without.", "r²SCAN can choose the wrong magnetic order, or give one to a crystal that really has none."], "caution": "Some of these results are doubtful; see the notes after them.", "values": {"filled_shells": {"Tl 6s": {"electrons_per_atom": 1.9, "centre_eV": -6.74, "lower_mark_eV": -9.4, "upper_mark_eV": -4.9}, "Tl 6p": {"electrons_per_atom": 0.5, "centre_eV": -7.69, "lower_mark_eV": -10.1, "upper_mark_eV": -5.1}, "Eu 5d": {"electrons_per_atom": 0.8, "centre_eV": -8.19, "lower_mark_eV": -10.2, "upper_mark_eV": -5.8}, "Eu 4f": {"electrons_per_atom": 7.0, "centre_eV": -0.07, "lower_mark_eV": -0.1, "upper_mark_eV": 0.0}, "P 3p": {"electrons_per_atom": 0.8, "centre_eV": -9.09, "lower_mark_eV": -10.7, "upper_mark_eV": -6.4}, "O 2p": {"electrons_per_atom": 4.5, "centre_eV": -7.42, "lower_mark_eV": -10.2, "upper_mark_eV": -5.6}}, "shares_within_0.3_eV_of_the_valence_band_top_percent": {"Eu 4f": 98, "Tl 6p": 1}, "shares_within_0.3_eV_of_the_conduction_band_bottom_percent": {"Tl 6p": 77, "O 2p": 5, "Eu 5d": 3, "Tl 6s": 2, "Eu 4f": 2, "P 3p": 1, "the rest": 11}, "shares_of_the_highest_filled_state_percent": {"Eu 4f": 98, "O 2p": 1, "Eu 5d": 1}, "shares_of_the_lowest_empty_state_percent": {"Tl 6p": 74, "Eu 5d": 6, "O 2p": 6, "Tl 6s": 3, "P 3p": 1, "the rest": 10}, "other_spins_edge_below_the_valence_band_top_eV": 4.69, "other_spins_edge_above_the_conduction_band_bottom_eV": 0.05, "top_and_bottom_have_opposite_spins": false}, "structure": {"cell": {"a": 7.589, "c": 10.208}, "sites": [["Tl", "4e", 0, 0, 0.1676], ["Eu", "2c", 0, 0.5, 0.25], ["P", "8g", 0.1552, 0.2151, 0.531], ["O", "8g", 0.0512, 0.8101, 0.5667], ["O", "8g", 0.1214, 0.6805, 0.0464], ["O", "8g", 0.1877, 0.7493, 0.3428]], "relaxed_in": "r²SCAN", "starting_structure": "a guess, made by putting other elements into another crystal's structure, and relaxing or resizing it with learned potentials"}, "ground_state": {"method": "r²SCAN", "program": "our DFT code", "energy_above_hull_meV_per_atom": 3, "magnetic_order": "ferromagnetic", "kind_of_order_is_decided_in_this_method": false}, "notes_on_the_results": {"notes": ["What a shell has below the lowest energy that is counted, as in the 2s bands of N, O and F, is left out, so its count can be short. That limit may run through a band here, so the marks and centres of Tl 6p, P 3p and O 2p may depend on it.", "The remaining notes are on the crystal's structure and ground state.", "The magnetic order is undecided, since the lowest states are too close to rank with confidence. The spins lie 7.4 Å or more apart and hardly couple, so they would be paramagnetic at all but the lowest temperatures."]}, "run_times": {"this_property": ["Our DFT code, r²SCAN single point with density of states (19 atoms, 6×6×6 k-mesh, 11×11×11 k-mesh for the density of states, spin-polarised): 2.2 min on 16 vCPUs (AMD EPYC)."]}}